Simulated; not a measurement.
{"formula": "Pt11Ga5", "space_group": "P2/m", "property": "orbital make-up of the electronic states", "method": {"name": "r²SCAN, with Löwdin's projections of the states", "program": "our DFT code", "known_error": "In our tests on 61 crystals, our DFT code and VASP agreed within 0.05 eV on a centre and 1 point on a share nine times in ten, but another choice of orbitals often changes a share by 10 to 60% of itself, and typically moves a centre by 0.1 eV, or by 0.3 for an early metal's d and 0.7 for a metal's p."}, "notes": ["Our DFT code projects the states on free atoms' orbitals, made orthogonal by Löwdin's method, and our own script averages over energy, so counts and shares are approximate.", "A shell's centre is the mean energy of the middle 80% of its filled states, over all its element's atoms, and its marks are the means around their 10% and 90% points. Its count includes its share of the bonds, so a formally empty shell has one too.", "Energies are from the Fermi level, and states are counted down to −12 eV, or −17 for Ga 4s and Ga 4p. A shell may have gaps between its marks, so its centre is a mean and needn't be a level. Weight in a distant band can pull a mark far out, and the centre too.", "Densities of states are of both spins, and are converged to about 5%, except beside narrow peaks and in dips. Those at the Fermi level are averaged over about 0.1 eV, so beside a steep edge they take in its tail.", "The rest of the states lies in shells that aren't named, such as most elements' outer s, or in no orbital, as between the atoms. Most metals' empty p shells aren't projected on, so their neighbours' counts and shares take in part of that weight.", "These states are calculated without spin–orbit coupling, which would split Pt 5d."], "values": {"filled_shells": {"Pt 5d": {"electrons_per_atom": 9.0, "centre_eV": -3.44, "lower_mark_eV": -6.0, "upper_mark_eV": -1.2}, "Ga 4s": {"electrons_per_atom": 1.2, "centre_eV": -7.24, "lower_mark_eV": -10.1, "upper_mark_eV": -1.0}, "Ga 4p": {"electrons_per_atom": 2.1, "centre_eV": -4.93, "lower_mark_eV": -8.3, "upper_mark_eV": -1.5}}, "states_at_the_fermi_level_per_eV_per_atom": 0.39, "mean_states_per_eV_per_atom_in_ranges_from_the_fermi_level": {"−1.5 to 0 eV": 0.74, "−0.3 to 0 eV": 0.45, "0 to 0.3 eV": 0.23, "0 to 1.5 eV": 0.27}, "shares_at_the_fermi_level_percent": {"Pt 5d": 88, "Ga 4p": 5, "Ga 4s": 3, "the rest": 4}, "states_at_the_fermi_level_per_eV_per_atom_of_its_element": {"Pt 5d": 0.49, "Ga 4s": 0.041, "Ga 4p": 0.067}}, "structure": {"cell": {"a": 5.52, "b": 3.915, "c": 11.048, "beta": 92.12}, "sites": [["Pt", "1a", 0, 0, 0], ["Pt", "1c", 0, 0, 0.5], ["Pt", "1d", 0.5, 0, 0], ["Pt", "2m", 0.0399, 0, 0.2474], ["Pt", "2m", 0.4658, 0, 0.733], ["Pt", "2n", 0.2524, 0.5, 0.8739], ["Pt", "2n", 0.2875, 0.5, 0.3966], ["Ga", "1g", 0.5, 0, 0.5], ["Ga", "2n", 0.1945, 0.5, 0.6396], ["Ga", "2n", 0.2609, 0.5, 0.1232]], "relaxed_in": "r²SCAN", "starting_structure": "a guess, made by putting other elements into another crystal's structure, and relaxing or resizing it with learned potentials"}, "ground_state": {"method": "r²SCAN", "program": "our DFT code", "energy_above_hull_meV_per_atom": 10, "magnetic_order": "none"}, "notes_on_the_results": {"notes": ["Within 1.5 eV of the Fermi level the density of states, per eV and atom and averaged over about 0.1 eV, is highest (1.09) at the lower end of that range. Within 1.5 eV of the Fermi level it is lowest (0.13) at +0.45 eV."]}, "run_times": {"this_property": ["Our DFT code, r²SCAN single point with density of states (16 atoms, 252 k-points, 1,224-point k-mesh for the density of states): 3.4 min on 16 vCPUs (Intel Xeon)."]}}